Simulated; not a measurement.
{"formula": "FrCuZrS3", "space_group": "Cmcm", "property": "relaxed structure and formation energy", "method": {"name": "r²SCAN", "program": "dft", "known_error": "On compounds other than oxides and halides in our tests, it missed measured formation enthalpies by 0.06 eV per atom and volumes by 1.6% on average."}, "notes": ["A learned potential took the relaxation's first steps, and DFT finished it. No distortion of lower symmetry was looked for, except any that an order of spins or orbitals brings, so the crystal may be unstable against one.", "The values with spin–orbit coupling rest on a further run, with no atom moved. All the others leave it out.", "The hull is built from a list of measured and predicted phases of these elements, in the same method. Most of those were relaxed by a learned potential and then loosely by DFT, which in a few left the potential's cell as it was.", "A label such as S1 counts that element's sites, in the structure's order.", "Our list of phases has no other structure of this formula, so none was compared.", "Nearly all the compounds of Fr from which the hull is built are copies of like elements' compounds, so a missing competing phase is likelier than usual.", "Francium has no stable isotope, so this crystal is radioactive.", "r²SCAN puts Cu's and Ag's filled d levels too high, so such a compound's gap is typically 0.6 to 1.1 eV too narrow, and can close."], "values": {"formation_energy_eV_per_atom": -1.47, "energy_above_hull_meV_per_atom": 0, "band_gap_eV": 0.87, "gap_is_direct": true, "least_direct_gap_eV": 0.87, "density_g_per_cm3": 5.29, "volume_Å3_per_atom": 24.78, "magnetic_order": "none", "formation_energy_with_spin_orbit_eV_per_atom": -1.472, "band_gap_with_spin_orbit_eV": 0.87, "least_direct_gap_with_spin_orbit_eV": 0.87, "dimensions_of_bonding": 3, "is_polar": false, "nearest_neighbours_Å": {"Cu–S": 2.28, "Zr–S": 2.6, "Fr–S": 3.55}, "neighbours": {"Fr": "8 S (2 at 3.55, 4 at 3.63 and 2 at 3.66 Å)", "Cu": "4 S (2 at 2.28 and 2 at 2.34 Å) and 4 Zr at 3.16 Å [CuS₄ tetrahedron, angles 107 to 118°]", "Zr": "6 S at 2.60 Å and 4 Cu at 3.16 Å [ZrS₆ octahedron, angles 86 to 94°]", "S1": "2 Cu at 2.34 Å (109° apart), 2 Zr at 2.60 Å and 2 Fr at 3.55 Å", "S2": "1 Cu at 2.28 Å, 2 Zr at 2.60 Å and 3 Fr (2 at 3.63 and 1 at 3.66 Å)"}, "shortest_distances_of_other_pairs_Å": {"Fr–Fr": 3.8, "Cu–Cu": 3.8, "Zr–Zr": 3.8}, "lowest_mixture_of_other_formulas": [{"formula": "FrZr4S8", "space_group": "R-3m", "share_of_atoms": 0.413, "formation_energy_eV_per_atom": -1.847, "structure_is_by_analogy": true}, {"formula": "FrCu3S2", "space_group": "P-3m1", "share_of_atoms": 0.238, "formation_energy_eV_per_atom": -0.596, "structure_is_by_analogy": true}, {"formula": "Fr2ZrS3", "space_group": "Cmcm", "share_of_atoms": 0.238, "formation_energy_eV_per_atom": -1.72, "structure_is_by_analogy": true}, {"formula": "FrCu3S3", "space_group": "Pm-3n", "share_of_atoms": 0.111, "formation_energy_eV_per_atom": -0.569, "structure_is_by_analogy": true}], "energy_above_that_mixture_meV_per_atom": -93}, "structure": {"cell": {"a": 3.804, "b": 15.845, "c": 9.867}, "sites": [["Fr", "4c", 0, 0.2582, 0.25], ["Cu", "4c", 0, 0.533, 0.25], ["Zr", "4a", 0, 0, 0], ["S", "4c", 0, 0.9473, 0.25], ["S", "8f", 0, 0.3927, 0.552]], "relaxed_in": "r²SCAN", "before_relaxation": {"source": "a guess, made by putting other elements into another crystal's structure, with its cell estimated from like compounds, by learned potentials and a fit to DFT's volumes", "space_group": "Cmcm", "cell": {"a": 3.829, "b": 15.732, "c": 9.941}, "sites": [["Fr", "4c", 0, 0.257, 0.25], ["Cu", "4c", 0, 0.5341, 0.25], ["Zr", "4a", 0, 0, 0], ["S", "4c", 0, 0.9469, 0.25], ["S", "8f", 0, 0.3908, 0.5513]]}}, "notes_on_the_results": {"notes": ["Through its 4 S, Cu shares edges with 4 Zr, and corners with 2 Cu (Cu–S–Cu 109°). Through its 6 S, Zr shares edges with 4 Cu and 2 Zr, and corners with 2 Zr (Zr–S–Zr 143°). That count leaves out Fr.", "The formation energy is relative to bcc Fr (a calculated form, as the solid has never been made), fcc Cu, ω-Zr (lower in r²SCAN than its usual form) and orthorhombic S₈.", "The relaxed crystal is itself among the listed phases, one built by analogy with a form of CsCuZrS₃.", "No moments survive from a start with parallel spins.", "The band gap is direct, at Γ."]}, "run_times": {"relaxation_and_ground_state": ["The learned potential PET-MAD, first guess at the structure, which DFT may not use (12 atoms): 18 s on 4 vCPUs (AMD EPYC).", "r²SCAN single point, 4 runs (12 atoms): from 18 s (40 k-points) to 50 s (48 k-points, spin-polarised) on 4 vCPUs, summing to 2.1 min.", "r²SCAN relaxation (12 atoms, 81 k-points, 6 steps): 15 s on 16 vCPUs (AMD EPYC).", "r²SCAN single point with band energies (12 atoms, 80 k-points, bands at 99 k-points): 8 s on 16 vCPUs (AMD EPYC).", "r²SCAN single point with band energies (12 atoms, 80 k-points, bands at 4 k-points): 24 s on 4 vCPUs (Intel Xeon).", "r²SCAN+SOC single point with band energies (12 atoms, 40 k-points, bands at 9 k-points): 65 s on 16 vCPUs (Intel Xeon).", "Together these used 35 vCPU-minutes."]}}